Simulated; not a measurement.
{"property": "wetting of a surface by a metal: the energies of its first pseudomorphic layers", "metal": "Os", "substrate": "Mg(0001)", "series": ["Whole layers on Mg(0001), by the metal", "Whole layers of Os, by the substrate"], "slab": "The slab was cut from the bulk crystal, and its lowest 2 atoms are held. Its cell has 8 atoms.", "method": "Plane-wave PAW DFT, with a dipole correction, a 15×15 k-mesh and 0.15 eV of Gaussian smearing, from which the energies are extrapolated to none. r²SCAN+rVV10 (cutoff 570 eV) chose the structures. PBEsol (420 eV), rev-vdW-DF2 (420 eV) and RPBE (420 eV) relaxed those again wherever they give a value, with no wider search. Each of these has its own lattice constant, with r²SCAN+rVV10's c/a. In the DFT code each final energy had a search for lower electronic states with collinear spins, which doesn't try every magnetic order. There is no spin–orbit, zero-point or thermal term, and no vibrations were calculated. The free atom is in each method's lowest state, which needn't be the real atom's.", "search": "Each layer has one atom in the face's smallest cell. It was relaxed from each deep hollow of the best stack so far. Each method then relaxed the best again from a shifted start with no symmetry, while the other places may be saddles. The buried layer began as the first, with its atom and the substrate's top one swapped. The face's smallest cell allows nothing with a longer period, such as a slightly denser or looser layer, a dislocation, a ripple, or an alloy or antiferromagnetic order within a layer, any of which could lie lower. The clean face is unreconstructed too, which favours wetting where the real one reconstructs.", "definitions": "A layer's energy is the best stack's with it less the best without it, for each atom, over the unstrained bulk metal. If the first is negative, a whole layer is lower than large islands on this bare surface, so the metal wets it in equilibrium. If it's positive, this pseudomorphic layer alone doesn't wet.", "known_errors": "This method missed our own mark against measurements. In r²SCAN+rVV10 the first layer's sign gave the observed growth in 29 of 35 pairs, and wrongly said 'wets' in 1 and 'does not wet' in 5, while guessing that metals alone are wetted gets 29. Most of the latter misses are cobalt's. Real growth needn't be in equilibrium, and no nitride or carbide was among those pairs. On twelve of their own faces, metals' layers, which should be zero, were within 0.04 eV of it (about 1% of their cohesive energies). The smallest cell can hold a layer that isn't stable. Growing a stack layer by layer can miss a lower one. ", "layers'_energies_over_the_bulk_metal_eV": {"layer 1": {"r²SCAN+rVV10": 3.0, "PBEsol": 3.08, "rev-vdW-DF2": 2.86, "RPBE": 2.69}, "layer 2": {"r²SCAN+rVV10": 0.93, "PBEsol": 0.76, "rev-vdW-DF2": 0.74, "RPBE": 0.77}, "layer 3": {"r²SCAN+rVV10": 0.89, "PBEsol": 0.84, "rev-vdW-DF2": 0.76, "RPBE": 0.8}}, "agreement_on_the_sign": {"layer 1": "all 4 methods agree", "layer 2": "all 4 methods agree", "layer 3": "all 4 methods agree"}, "first_layer's_change_of_the_surface_energy_J_per_m2": {"r²SCAN+rVV10": 5.5, "PBEsol": 5.64, "rev-vdW-DF2": 5.2, "RPBE": 4.78}, "first_layer's_binding_against_free_atoms_eV": {"r²SCAN+rVV10": 5.56, "PBEsol": 6.39, "rev-vdW-DF2": 5.85, "RPBE": 4.9}, "first_layer_buried_under_the_substrate's_top_layer_over_lying_on_it_eV": {"r²SCAN+rVV10": -1.48, "PBEsol": -1.52, "rev-vdW-DF2": -1.47, "RPBE": -1.28}, "free_atom's_unpaired_electrons": {"r²SCAN+rVV10": 4.0, "PBEsol": 4.0, "rev-vdW-DF2": 4.0, "RPBE": 4.0}, "bulk_metal_cohesive_energy_eV": {"r²SCAN+rVV10": 8.56, "PBEsol": 9.46, "rev-vdW-DF2": 8.71, "RPBE": 7.59}, "in_r²SCAN+rVV10": {"surface_cell_ang": [[3.177, 0.0], [1.588, 2.751]], "bulk_metal": "hcp, with a = 2.731 Å and c = 4.309 Å", "principal_strains_of_the_layers_percent": {"against its own hcp (0001)": [16.3, 16.3]}, "clean_slab": {"work_function_eV": 3.81}, "with 1 layer": {"neighbours_beneath_from_the_first_layer_up": ["3 Mg at 2.68 Å, and straight above Mg at a depth of 4.63 Å"], "top_layer's_other_places_over_this_one_eV": {"3 Mg at 2.69 Å": 0.02}, "Hirshfeld_moments_from_the_first_layer_up_muB": [1.11], "top_layer's_d_band_centre_within_-10_to_8_eV_of_the_Fermi_level_eV": -0.84, "work_function_eV": 5.35, "atoms_ang": ["Mg 0.000 0.000 2.000", "Mg 3.177 1.834 4.570", "Mg 0.000 0.000 7.132", "Mg 3.177 1.834 9.692", "Mg 0.000 0.000 12.252", "Mg 3.177 1.834 14.809", "Mg 0.000 0.000 17.384", "Mg 3.177 1.834 20.056", "Os 4.765 2.751 22.012"]}, "with 2 layers": {"neighbours_beneath_from_the_first_layer_up": ["3 Mg at 2.79 Å, and straight above Mg at a depth of 4.72 Å", "3 Os at 2.56 Å, and straight above Mg at a depth of 3.89 Å"], "top_layer's_other_places_over_this_one_eV": {"3 Os at 2.56 Å": 0.05}, "Hirshfeld_moments_from_the_first_layer_up_muB": [0.36, 0.37], "top_layer's_d_band_centre_within_-10_to_8_eV_of_the_Fermi_level_eV": -1.51, "work_function_eV": 4.77, "atoms_ang": ["Mg 0.000 0.000 2.000", "Mg 3.177 1.834 4.570", "Mg 0.000 0.000 7.131", "Mg 3.177 1.834 9.687", "Mg 0.000 0.000 12.244", "Mg 3.177 1.834 14.797", "Mg 0.000 0.000 17.364", "Mg 3.177 1.834 19.980", "Os 4.765 2.751 22.087", "Os 7.942 4.585 23.868"]}, "with 3 layers": {"neighbours_beneath_from_the_first_layer_up": ["3 Mg at 2.77 Å, and straight above Mg at a depth of 4.73 Å", "3 Os at 2.63 Å, and straight above Mg at a depth of 3.97 Å", "3 Os at 2.58 Å, and straight above Os at a depth of 3.70 Å"], "top_layer's_other_places_over_this_one_eV": {"2 Os at 2.39 Å and 1 Os at 2.77 Å": 0.45}, "Hirshfeld_moments_from_the_first_layer_up_muB": [0.0, 0.0, 0.0], "top_layer's_d_band_centre_within_-10_to_8_eV_of_the_Fermi_level_eV": -1.41, "work_function_eV": 4.54, "atoms_ang": ["Mg 0.000 0.000 2.000", "Mg 3.177 1.834 4.570", "Mg 0.000 0.000 7.132", "Mg 3.177 1.835 9.689", "Mg 0.000 0.001 12.246", "Mg 3.177 1.835 14.799", "Mg 0.000 0.000 17.364", "Mg 3.177 1.834 20.010", "Os 4.765 2.751 22.091", "Os 7.942 4.585 23.982", "Os 9.530 5.502 25.794"]}, "with the buried layer": {"top_atoms_ang": ["Mg 3.177 1.834 14.804", "Mg 0.000 0.000 17.416", "Os 3.177 1.834 19.384", "Mg 6.354 3.668 21.325"]}}, "run_times": ["r²SCAN+rVV10 relaxation of a bulk metal in the DFT code, 2 runs (2 atoms): 15 to 18 s each on 8 vCPUs (AMD EPYC).", "r²SCAN+rVV10 relaxation of a clean slab (8 atoms): 35 s on 16 vCPUs (AMD EPYC).", "r²SCAN+rVV10 relaxation of whole layers, with the search for lower states, in the DFT code, 8 runs (9 to 11 atoms): 348 to 932 s each on 8 vCPUs (AMD EPYC, Intel Xeon).", "r²SCAN+rVV10 relaxation of whole layers from a shifted start, with no symmetry, in the DFT code, 4 runs (9 to 11 atoms): 110 to 228 s each on 8 vCPUs (AMD EPYC).", "PBEsol relaxation of a bulk metal in the DFT code, 2 runs (2 atoms): 7 to 9 s each on 8 vCPUs (AMD EPYC).", "PBEsol relaxation of a clean slab (8 atoms): 5 s on 16 vCPUs (AMD EPYC).", "PBEsol relaxation of whole layers, with the search for lower states, in the DFT code, 4 runs (9 to 11 atoms): 66 to 90 s each on 8 vCPUs (AMD EPYC).", "PBEsol relaxation of whole layers from a shifted start, with no symmetry, in the DFT code, 4 runs (9 to 11 atoms): 45 to 116 s each on 8 vCPUs (AMD EPYC).", "rev-vdW-DF2 relaxation of a bulk metal in the DFT code, 2 runs (2 atoms): 13 to 17 s each on 8 vCPUs (AMD EPYC).", "rev-vdW-DF2 relaxation of a clean slab (8 atoms): 8 s on 16 vCPUs (AMD EPYC).", "rev-vdW-DF2 relaxation of whole layers, with the search for lower states, in the DFT code, 4 runs (9 to 11 atoms): 84 to 159 s each on 8 vCPUs (AMD EPYC).", "rev-vdW-DF2 relaxation of whole layers from a shifted start, with no symmetry, in the DFT code, 4 runs (9 to 11 atoms): 38 to 121 s each on 8 vCPUs (AMD EPYC).", "RPBE relaxation of a bulk metal in the DFT code, 2 runs (2 atoms): 7 to 9 s each on 8 vCPUs (AMD EPYC).", "RPBE relaxation of a clean slab (8 atoms): 5 s on 16 vCPUs (AMD EPYC).", "RPBE relaxation of whole layers, with the search for lower states, in the DFT code, 4 runs (9 to 11 atoms): 104 to 137 s each on 8 vCPUs (AMD EPYC).", "RPBE relaxation of whole layers from a shifted start, with no symmetry, in the DFT code, 4 runs (9 to 11 atoms): 61 to 101 s each on 8 vCPUs (AMD EPYC).", "r²SCAN+rVV10 single point of a clean slab, with the search for lower states, in the DFT code (8 atoms): 47 s on 16 vCPUs (AMD EPYC).", "r²SCAN+rVV10 states of a free atom in the DFT code (1 atoms): 363 s on 8 vCPUs (AMD EPYC).", "PBEsol single point of a clean slab, with the search for lower states, in the DFT code (8 atoms): 26 s on 16 vCPUs (AMD EPYC).", "PBEsol states of a free atom in the DFT code (1 atoms): 23 s on 8 vCPUs (AMD EPYC).", "rev-vdW-DF2 single point of a clean slab, with the search for lower states, in the DFT code (8 atoms): 26 s on 16 vCPUs (AMD EPYC).", "rev-vdW-DF2 states of a free atom in the DFT code (1 atoms): 43 s on 8 vCPUs (AMD EPYC).", "RPBE single point of a clean slab, with the search for lower states, in the DFT code (8 atoms): 23 s on 16 vCPUs (AMD EPYC).", "RPBE states of a free atom in the DFT code (1 atoms): 55 s on 8 vCPUs (AMD EPYC)."]}